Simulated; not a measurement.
{"title": "Ordered monolayers of R–NH₂ (R = 1H,1H,2H,2H-perfluorodecyl) on bare TiN(100)", "method": "Plane-wave PAW DFT in VASP 6.6.1, at 0 K with no vibrations. rev-vdW-DF2 relaxed the structures, and r²SCAN+rVV10, optB88-vdW and BEEF-vdW are single points on those. The three vdW-DFs use VASP's recommended PAW datasets at 500 eV, and r²SCAN+rVV10 harder ones at 600 eV. The single points have real-space projectors, a dipole correction and on a metal a finer mesh of k-points than the relaxations. Smearing is Gaussian, of 0.15 eV on a metal and otherwise 0.03, and energies are extrapolated to none. At each density, rigid molecules with extended chains were packed from random starts, the learned potential PET-MAD-S with D3 relaxed and varied the best of those, and DFT relaxed the lowest few. The free molecule is the lowest of up to four conformers, with its chain extended.", "known_errors": "This kind of calculation missed our marks against measured monolayers, each of which was compared at its measured density, or else at the one with the lowest energy per molecule. For 33 layers the change of work function was off by 0.5 to 0.6 eV (69 to 87%, by the functional), mostly too negative, which is about as poor as guessing one value. Only 8 of those were measured from a clean face, and there rev-vdW-DF2 was off by 0.4 eV (56%). The tilts of 22 were off by 23° (109%), mostly too large. The thicknesses of 13 were off by 18%, and the densities of 18 by 19%, both mostly too small. The energies are unchecked. A second, harder search of 55 random layers found a packing over 0.1 eV lower for 3 of them, by up to 0.3 eV (16%). It moved their changes of work function, which depend strongly on the packing, by about 0.14 eV (12%) on average, and by up to 1.6 eV. Finer k-points moved 16 layers' energies by at most 0.02 eV (0.3% on average). The layer is a perfect crystal with at most three molecules in its cell, on a flat face. So small a cell can space the heads unevenly, which overstates a layer's crowding. A real layer has disordered chains, domains and pinholes, and may rebuild the face, as thiolates do on Cu, Ag and Au by binding adatoms. The search started from the stated form of the head, with acidic protons free to move, so another form may be lower. No barrier to forming the layer, or to its falling apart, was calculated. The energies leave out the entropy that a gas loses on binding, and any solvent, so they don't by themselves say which density forms. ", "face": {"name": "bare TiN(100)", "made": "The slab was cut from the bulk crystal, with 4 atomic layers. The lowest 2 are held at the bulk's places. It keeps the lattice constants of r²SCAN+rVV10, and was relaxed again in each layer's own cell."}, "molecule": {"formula": "C₁₀H₆F₁₇N", "smiles": "NCCC(F)(F)C(F)(F)C(F)(F)C(F)(F)C(F)(F)C(F)(F)C(F)(F)C(F)(F)F", "R": "1H,1H,2H,2H-perfluorodecyl"}, "equation": "R–NH₂ → RNH₂*", "notation": "* marks what is on the face, and a negative energy is downhill from the clean face and the gas. A tilt is from the face's normal, and the thickness runs from the clean face's highest atom to each molecule's highest, both other than H, and is averaged over the cell's molecules. The change of work function is that of the vacuum level over the face, against that under the slab.", "layers": [{"molecules_per_nm²": 3.74, "area_per_molecule_Å²": 26.8, "molecules_in_the_cell": 2, "k_points": "7×5", "energy_of_the_equation_per_molecule_eV": {"rev-vdW-DF2": -1.52, "r²SCAN+rVV10": -1.78, "optB88-vdW": -2.04, "BEEF-vdW": -1.45}, "energy_per_area_in_rev-vdW-DF2_eV_per_nm²": -5.7, "change_of_work_function_eV": {"r²SCAN+rVV10": -0.31}, "work_function_of_the_clean_slab_eV": {"rev-vdW-DF2": 3.18, "r²SCAN+rVV10": 2.78, "optB88-vdW": 3.19, "BEEF-vdW": 3.14}, "tilt_of_each_tail_degrees": [14, 15], "thickness_Å": 15.1, "gauche_bonds_within_the_cell's_tails": 1, "each_molecule's_bonds_to_the_face_Å": ["N–Ti 2.32", "N–Ti 2.30"], "packings_relaxed_with_the_potential": 78, "DFT's_other_packings_above_it_eV_per_molecule": [0.01, 0.01]}, {"molecules_per_nm²": 3.2, "area_per_molecule_Å²": 31.2, "molecules_in_the_cell": 2, "k_points": "5×6", "energy_of_the_equation_per_molecule_eV": {"rev-vdW-DF2": -1.6, "r²SCAN+rVV10": -1.84, "optB88-vdW": -2.09, "BEEF-vdW": -1.51}, "energy_per_area_in_rev-vdW-DF2_eV_per_nm²": -5.1, "change_of_work_function_eV": {"r²SCAN+rVV10": -0.42}, "work_function_of_the_clean_slab_eV": {"rev-vdW-DF2": 3.18, "r²SCAN+rVV10": 2.79, "optB88-vdW": 3.19, "BEEF-vdW": 3.14}, "tilt_of_each_tail_degrees": [36, 27], "thickness_Å": 13.5, "gauche_bonds_within_the_cell's_tails": 1, "each_molecule's_bonds_to_the_face_Å": ["N–Ti 2.35", "N–Ti 2.36"], "packings_relaxed_with_the_potential": 80, "DFT's_other_packings_above_it_eV_per_molecule": [0.02, 0.08]}, {"molecules_per_nm²": 2.8, "area_per_molecule_Å²": 35.7, "molecules_in_the_cell": 1, "k_points": "7×8", "energy_of_the_equation_per_molecule_eV": {"rev-vdW-DF2": -1.55, "r²SCAN+rVV10": -1.77, "optB88-vdW": -2.04, "BEEF-vdW": -1.49}, "energy_per_area_in_rev-vdW-DF2_eV_per_nm²": -4.3, "change_of_work_function_eV": {"r²SCAN+rVV10": -0.47}, "work_function_of_the_clean_slab_eV": {"rev-vdW-DF2": 3.2, "r²SCAN+rVV10": 2.79, "optB88-vdW": 3.19, "BEEF-vdW": 3.15}, "tilt_of_each_tail_degrees": [46], "thickness_Å": 12.4, "gauche_bonds_within_the_cell's_tails": 0, "each_molecule's_bonds_to_the_face_Å": ["N–Ti 2.31"], "packings_relaxed_with_the_potential": 75, "DFT's_other_packings_above_it_eV_per_molecule": [0.04, 0.05]}], "between_the_densities": {"molecules_per_nm²_with_the_lowest_energy_per_molecule": {"rev-vdW-DF2": 3.2, "r²SCAN+rVV10": 3.2, "optB88-vdW": 3.2, "BEEF-vdW": 3.2}, "one_density_is_within_0.05_eV_of_the_lowest_in_every_method": true, "energy_of_each_added_molecule_eV": {"from 2.80 to 3.20 per nm²": {"rev-vdW-DF2": -2.0, "r²SCAN+rVV10": -2.3, "optB88-vdW": -2.4, "BEEF-vdW": -1.7}, "from 3.20 to 3.74 per nm²": {"rev-vdW-DF2": -1.1, "r²SCAN+rVV10": -1.4, "optB88-vdW": -1.7, "BEEF-vdW": -1.1}}, "note": "An added molecule's energy is a small difference between two layers, which magnifies their errors several times."}, "structure_of_one_layer": {"molecules_per_nm²": 3.2, "cell_Å": [[-5.799, 7.456, 0.0], [-5.799, -3.314, 0.0], [0.0, 0.0, 42.0]], "atoms_Å": ["Ti -6.21 -1.24 1.00 held", "N -4.14 -0.83 1.00 held", "Ti -4.14 -0.83 3.11 held", "N -2.07 -0.41 3.11 held", "Ti -2.09 -0.42 5.23", "N -0.00 -0.00 5.24", "Ti -0.00 -0.00 7.22", "N -2.88 3.73 7.39", "Ti -4.56 1.24 1.00 held", "N -2.49 1.66 1.00 held", "Ti -2.49 1.66 3.11 held", "N -6.21 -1.24 3.11 held", "Ti -6.19 -1.24 5.22", "N -4.14 -0.83 5.24", "Ti -4.14 -0.84 7.32", "N -7.05 2.90 7.40", "Ti -9.53 4.56 1.00 held", "N -7.46 4.97 1.00 held", "Ti -7.46 4.97 3.11 held", "N -5.38 5.38 3.11 held", "Ti -5.38 5.37 5.23", "N -9.11 2.49 5.24", "Ti -9.11 2.49 7.22", "N -6.23 -1.24 7.37", "Ti -2.07 -0.41 1.00 held", "N 0.00 0.00 1.00 held", "Ti 0.00 0.00 3.11 held", "N -9.53 4.56 3.11 held", "Ti -9.53 4.57 5.22", "N -7.46 4.97 5.24", "Ti -7.45 4.98 7.23", "N -4.56 1.24 7.41", "Ti -7.04 2.90 1.00 held", "N -4.97 3.31 1.00 held", "Ti -4.97 3.31 3.11 held", "N -2.90 3.73 3.11 held", "Ti -2.92 3.72 5.23", "N -6.63 0.83 5.25", "Ti -6.63 0.83 7.23", "N -9.52 4.54 7.40", "Ti -5.38 5.38 1.00 held", "N -9.11 2.49 1.00 held", "Ti -9.11 2.49 3.11 held", "N -7.04 2.90 3.11 held", "Ti -7.02 2.90 5.24", "N -4.97 3.31 5.24", "Ti -4.97 3.31 7.33", "N -2.06 -0.41 7.41", "Ti -2.90 3.73 1.00 held", "N -6.63 0.83 1.00 held", "Ti -6.63 0.83 3.11 held", "N -4.56 1.24 3.11 held", "Ti -4.56 1.24 5.24", "N -2.48 1.66 5.24", "Ti -2.49 1.65 7.23", "N -5.38 5.40 7.40", "N -4.26 -0.89 9.67", "C -5.27 -1.81 10.22", "C -5.62 -1.56 11.70", "C -6.86 -2.34 12.10", "F -6.67 -3.70 11.90", "F -7.96 -1.98 11.34", "C -7.24 -2.11 13.59", "F -6.21 -2.59 14.36", "F -7.33 -0.75 13.78", "C -8.57 -2.75 14.13", "F -9.63 -2.04 13.63", "F -8.67 -4.04 13.68", "C -8.62 -2.75 15.70", "F -7.88 -3.81 16.16", "F -8.08 -1.59 16.16", "C -10.06 -2.87 16.30", "F -10.72 -3.89 15.66", "F -10.73 -1.70 16.06", "C -10.07 -3.16 17.85", "F -9.11 -2.40 18.45", "F -9.78 -4.48 18.05", "C -11.44 -2.85 18.54", "F -11.66 -1.50 18.50", "F -12.43 -3.48 17.84", "C -11.57 -3.29 20.03", "F -10.57 -2.75 20.77", "F -12.76 -2.85 20.51", "F -11.53 -4.63 20.15", "H -3.33 -1.05 10.06", "H -4.50 0.09 9.85", "H -4.89 -2.83 10.08", "H -6.17 -1.69 9.61", "H -4.80 -1.85 12.37", "H -5.84 -0.49 11.86", "N -4.69 3.56 9.66", "C -5.43 2.92 10.76", "C -6.90 3.33 10.64", "C -7.85 2.57 11.53", "F -7.73 1.21 11.34", "F -9.16 2.90 11.17", "C -7.72 2.85 13.06", "F -6.62 2.18 13.53", "F -7.50 4.20 13.23", "C -8.96 2.46 13.93", "F -9.95 3.36 13.69", "F -9.39 1.22 13.54", "C -8.69 2.43 15.48", "F -7.98 1.30 15.77", "F -7.94 3.52 15.81", "C -10.00 2.44 16.34", "F -10.92 1.60 15.76", "F -10.50 3.71 16.32", "C -9.79 2.00 17.83", "F -8.69 2.66 18.31", "F -9.55 0.66 17.85", "C -11.00 2.30 18.77", "F -11.19 3.65 18.84", "F -12.12 1.71 18.26", "C -10.82 1.80 20.24", "F -9.73 2.35 20.81", "F -11.92 2.18 20.95", "F -10.72 0.45 20.30", "H -3.69 3.37 9.74", "H -4.79 4.59 9.72", "H -5.01 3.18 11.75", "H -5.34 1.83 10.64", "H -7.02 4.41 10.84", "H -7.23 3.13 9.60"]}, "run_times": ["rev-vdW-DF2 relaxation of a molecule in VASP, with the learned potential PET-MAD-S choosing the steps, 2 runs (34 atoms): 573 to 950 s each on 32 vCPUs (AMD EPYC, Intel Xeon).", "single points of a molecule in VASP, in rev-vdW-DF2, optB88-vdW, BEEF-vdW (34 atoms): 1,063 s on 32 vCPUs (AMD EPYC).", "single points of a molecule in VASP, in r²SCAN+rVV10 (34 atoms): 461 s on 32 vCPUs (AMD EPYC).", "search over packings with the learned potential PET-MAD-S and D3, 2 runs (116 to 124 atoms): 459 to 923 s each on 32 vCPUs (AMD EPYC, Intel Xeon).", "rev-vdW-DF2 relaxation in VASP, with the learned potential PET-MAD-S choosing the steps, 12 runs (56 to 124 atoms): 2,411 to 22,673 s each on 32 vCPUs (AMD EPYC, Intel Xeon).", "rev-vdW-DF2 relaxation in VASP, with the learned potential PET-MAD-S choosing the steps, 5 runs (32 to 48 atoms): 1,388 to 2,648 s each on 16 vCPUs (AMD EPYC, Intel Xeon).", "single points in VASP, in rev-vdW-DF2, optB88-vdW, BEEF-vdW, 5 runs (56 to 124 atoms): 2,177 to 11,104 s each on 32 vCPUs (AMD EPYC, Intel Xeon).", "single points in VASP, in r²SCAN+rVV10, 6 runs (32 to 124 atoms): 4,463 to 26,447 s each on 32 vCPUs (AMD EPYC).", "single points in VASP, in rev-vdW-DF2, with spin, 3 runs (66 to 124 atoms): 1,667 to 4,800 s each on 32 vCPUs (AMD EPYC, Intel Xeon).", "single points in VASP, in rev-vdW-DF2, optB88-vdW, BEEF-vdW, 3 runs (32 to 48 atoms): 2,397 to 4,988 s each on 16 vCPUs (AMD EPYC, Intel Xeon).", "search over packings with the learned potential PET-MAD-S and D3 (66 atoms): 526 s on 16 vCPUs (AMD EPYC)."]}